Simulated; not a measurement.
{"material": "I-42d CuInS₂(110) on Pnma SrTa₂O₆(001)", "family": "junctions of semiconductors and insulators", "design": {"substrate": "SrTa2O6", "film": "CuInS2", "fit": 1}, "method": "One abrupt interface between two stoichiometric slabs in vacuum, at 0 K, with the film strained to the substrate. Indices are on the axes of each space group's standard setting. Each crystal was relaxed beforehand in r²SCAN+rVV10 in VASP. The learned potential PET-MAD ranked its faces and endings, and with D3 chose the arrangement, and but for magnetic metals and some other magnets set the film's thinning and inner displacements and each slab's far face, which DFT holds as they are. r²SCAN+rVV10 in our DFT code (PAW, 480 eV, dipole correction) relaxed up to 6 Å on each side of the interface, and the same atoms of each slab alone, for up to three pairs of endings. The values are those of the pair with the highest work of separation less the cost of its two cuts, which is the potential's less what the bare slabs gain in DFT. Band edges are those of the unstrained bulk crystals in HSE06, plus any spin–orbit shift from r²SCAN in VASP, lined up by the atoms' potentials in each slab's middle, and followed to the interface along any field there.", "check_against_measurements": {"summary": "The valence offsets were compared with published measurements on 103 pairs, whatever face was measured, and the conduction offsets on 40, many of them derived from measured gaps. They were 0.91 and 0.93 eV off (root mean square). Half of the valence offsets were within 0.38 eV, but 19 missed by over 1 eV, and the worst by 3.9 eV. Sorted afterwards, those with a face that is said to be made neutral by a partly filled plane, or with a warning of a field, did no better than predicting no change, and those with a gap of over 6 eV were about 1.2 eV off. The work and the dipole are unchecked. About a fifth of the library was added after this comparison: most of its magnets, ordered alloys and semimetals, every crystal of over 24 atoms, and those with Pr, Nd or a noble gas.", "properties": {"valence offset": {"bar": "missed, with a mean error in a change of 0.92 eV, against a bar of 0.35 and 1.76 for predicting no change", "least_change_taken_as_resolved": "0.95 eV"}, "conduction offset": {"bar": "missed, with a mean error in a change of 0.70 eV, against a bar of 0.35 and 1.42 for predicting no change", "least_change_taken_as_resolved": "0.95 eV"}}}, "known_limit": "Our DFT code often warns that a k-mesh, which is shifted off Γ, lacks the crystal's symmetry. For 107 bulk crystals with that warning, the HSE06 gaps were within 0.1 eV of VASP's. Its effect on the slabs is untested.", "warnings": ["Only those faces of SrTa₂O₆ that have small cells were tried, so it may have one of lower energy.", "Nothing tests how far the two crystals would react in time, or whether this interface could be grown. Other faces, endings or oxygen contents can give very different values."], "caution": "Some of these results are doubtful; see the notes after them.", "substrate": {"formula": "SrTa2O6", "space_group": "Pnma", "lattice_lengths_A": [11.004, 7.622, 5.608], "face": "(001)", "cells_in_the_ending": 1, "outer_planes_before_relaxing": "O₂, O₃ at 0.4 Å, SrTa₂O at 1.0 Å, SrTa₂O at 1.4 Å", "on_the_relaxed_bare_face": "each element's outermost atom lies at a depth of 0.0 Å for O, 1.0 Å for Ta and 1.1 Å for Sr", "hse06_gap_eV": 4.8, "r2scan_rvv10_gap_without_spin_orbit_coupling_eV": 3.81, "spin_orbit_coupling_included": true, "bare_ionisation_energy_eV": 7.61, "bare_electron_affinity_eV": 2.81}, "film": {"formula": "CuInS2", "space_group": "I-42d", "lattice_lengths_A": [5.497, 5.497, 11.102], "face": "(110)", "cells_in_the_ending": 1, "outer_planes_before_relaxing": "CuInS₂, CuInS₂ at 2.1 Å", "on_the_relaxed_bare_face": "each element's outermost atom lies at a depth of 0.0 Å for S, 0.7 Å for In and 0.8 Å for Cu", "note": "The lattice lengths are the unstrained crystal's, and the bare levels the strained film's.", "hse06_gap_eV": 1.19, "r2scan_rvv10_gap_without_spin_orbit_coupling_eV": 0.36, "spin_orbit_coupling_included": true, "bare_ionisation_energy_eV": 5.82, "bare_electron_affinity_eV": 4.64}, "fit": "2 cells of CuInS₂(110) on 1 of SrTa₂O₆(001), with [1-10] along [010], in 83.9 Å² and 222 atoms; the film is strained by −0.9% and −2.0% in the plane and +1.4% along its normal", "values": {"valence_offset_eV": 2.26, "conduction_offset_eV": -1.36, "work_of_separation_J_per_m2": 0.57, "shortest_distance_across_A": 2.12, "interface_dipole_eV": 0.47, "alignment": "straddling (type I), with the lower conduction edge in CuInS₂ and the higher valence edge in CuInS₂"}, "standard_errors": {}, "definitions": {"valence_offset_eV": "The film's valence edge less the substrate's.", "conduction_offset_eV": "The film's conduction edge less the substrate's.", "work_of_separation_J_per_m2": "The energy to part the interface into two relaxed slabs, with the film still strained.", "shortest_distance_across_A": "The shortest distance between an atom of the substrate and one of the film.", "interface_dipole_eV": "How far joining raises the film's levels against the substrate's, from where a common vacuum level puts them."}, "search": ["the learned potential PET-MAD, with D3's dispersion, relaxed 32 placings, and has a work of separation of 0.60 J/m² for this one", "SrTa₂O₆ ends, before relaxing and in one cell of its face, in O₂, O₃ at 0.4 Å, SrTa₂O at 1.0 Å, SrTa₂O at 1.4 Å", "CuInS₂ ends, before relaxing and in one cell of its face, in CuInS₂, CuInS₂ at 2.1 Å"], "other_endings": [], "bonding": "shortest distance across 2.12 Å (In–O, the film's atom first); contacts within 1.17 times their covalent radii and 0.7 Å of both atoms' shortest: In–O 1.2 per nm² at 2.12 Å, Cu–O 1.2 per nm² at 2.18 Å, S–Ta 2.4 per nm² at 2.86–3.01 Å, S–Sr 1.2 per nm² at 3.20 Å", "structure": {"cell_A": [[7.622, 0.0, 0.0], [0.0, 11.004, 0.0], [0.0, 0.0, 56.0]], "symbols": "O O O O O Sr Ta Ta O O Ta Ta Sr O O O O O O O O O O Sr Ta Ta O O Ta Ta Sr O O O O O O O O O O Sr Ta Ta O O Ta Ta Sr O O O O O O O O O O Sr Ta Ta O O Ta Ta Sr O O O O O O O O O O Sr Ta Ta O O Ta Ta Sr O O O O O O O O O O Sr Ta Ta O O Ta Ta Sr O O O O O O O O O O Sr Ta Ta O O Ta Ta Sr O O O O O S Cu In S S Cu In S S Cu In S S Cu In S S Cu In S S Cu In S S Cu In S S Cu In S S Cu In S S Cu In S S Cu In S S Cu In S S Cu In S S Cu In S S Cu In S S Cu In S S Cu In S S Cu In S S Cu In S S Cu In S S Cu In S S Cu In S S Cu In S S Cu In S", "substrate_atoms": 126, "positions_from_the_learned_potential_A": [[7.49, 0.22, 6.6], [3.93, 0.22, 6.6], [1.91, 9.26, 6.91], [3.98, 3.35, 7.05], [7.45, 3.35, 7.04], [1.91, 5.9, 7.75], [0.06, 9.56, 7.57], [3.75, 9.56, 7.57], [1.9, 1.53, 7.93], [5.72, 9.22, 7.43], [7.61, 1.73, 7.82], [3.83, 1.73, 7.82], [5.72, 4.84, 8.03], [3.55, 7.7, 8.39], [0.26, 7.7, 8.39], [5.71, 1.45, 8.39], [0.22, 10.49, 9.11], [3.59, 10.49, 9.11], [0.26, 5.18, 9.29], [3.55, 5.18, 9.3], [5.72, 6.85, 9.74], [3.57, 2.3, 9.79], [0.24, 2.3, 9.79], [5.72, 10.75, 10.36], [7.58, 7.1, 10.28], [3.86, 7.09, 10.28], [5.72, 3.94, 10.39], [1.91, 7.1, 10.57], [0.03, 3.92, 10.75], [3.78, 3.92, 10.75], [1.9, 0.52, 10.68], [4.2, 8.65, 11.31], [7.24, 8.65, 11.31], [1.91, 4.04, 11.32], [7.39, 5.79, 11.74], [4.05, 5.79, 11.74], [7.36, 0.27, 12.11], [4.08, 0.27, 12.11], [1.91, 9.58, 12.55], [4.19, 3.16, 12.56], [7.24, 3.16, 12.56], [1.91, 5.94, 13.12], [0.03, 9.44, 13.12], [3.78, 9.44, 13.12], [1.91, 1.62, 13.15], [5.72, 9.39, 13.52], [7.59, 1.57, 13.55], [3.84, 1.57, 13.55], [5.72, 5.07, 13.55], [3.43, 7.84, 14.12], [0.38, 7.84, 14.12], [5.72, 1.43, 14.13], [0.26, 10.74, 14.56], [3.55, 10.74, 14.56], [0.26, 5.24, 14.92], [3.55, 5.24, 14.92], [5.72, 6.93, 15.35], [3.43, 2.34, 15.36], [0.38, 2.34, 15.36], [5.72, 10.57, 15.93], [7.59, 7.07, 15.93], [3.84, 7.07, 15.93], [5.72, 3.89, 15.96], [1.91, 7.12, 16.32], [0.03, 3.93, 16.35], [3.78, 3.93, 16.35], [1.91, 0.44, 16.36], [4.19, 8.66, 16.92], [7.24, 8.66, 16.92], [1.91, 4.07, 16.93], [7.36, 5.77, 17.37], [4.08, 5.77, 17.37], [7.36, 0.27, 17.72], [4.08, 0.27, 17.72], [1.91, 9.58, 18.16], [4.19, 3.16, 18.16], [7.24, 3.16, 18.16], [1.91, 5.94, 18.73], [0.03, 9.44, 18.73], [3.78, 9.44, 18.73], [1.91, 1.62, 18.76], [5.72, 9.39, 19.13], [7.59, 1.57, 19.16], [3.84, 1.57, 19.16], [5.72, 5.07, 19.16], [3.43, 7.84, 19.73], [0.38, 7.84, 19.73], [5.72, 1.43, 19.73], [0.26, 10.74, 20.17], [3.55, 10.74, 20.17], [0.25, 5.22, 20.54], [3.56, 5.22, 20.55], [5.71, 6.91, 20.97], [3.45, 2.35, 20.98], [0.37, 2.35, 20.98], [5.71, 10.55, 21.53], [7.6, 7.03, 21.5], [3.83, 7.04, 21.51], [5.72, 3.85, 21.61], [1.89, 7.05, 21.94], [0.01, 3.92, 22.03], [3.82, 3.91, 22.05], [1.93, 0.47, 21.91], [4.11, 8.69, 22.43], [7.3, 8.72, 22.38], [1.9, 4.1, 22.53], [7.3, 5.78, 22.99], [4.1, 5.77, 23.01], [7.43, 0.37, 23.32], [4.08, 0.35, 23.31], [1.9, 9.67, 23.73], [4.08, 3.08, 23.82], [7.4, 3.11, 23.83], [1.86, 5.97, 24.23], [0.05, 9.33, 24.24], [3.74, 9.33, 24.34], [1.97, 1.63, 24.84], [5.7, 9.21, 24.44], [0.01, 1.5, 24.8], [3.94, 1.42, 24.81], [5.66, 6.6, 24.81], [3.44, 7.66, 25.0], [0.24, 7.68, 24.98], [5.79, 1.48, 25.39], [0.11, 10.61, 25.79], [3.65, 10.66, 25.78], [2.94, 0.07, 49.27], [0.98, 6.64, 48.56], [4.62, 6.57, 48.65], [2.66, 5.49, 49.4], [4.64, 2.93, 47.27], [2.86, 4.48, 47.38], [2.94, 9.74, 47.2], [1.16, 2.88, 47.05], [2.95, 5.61, 45.36], [0.96, 1.5, 45.23], [0.94, 7.04, 45.23], [2.76, 0.09, 45.12], [0.84, 2.86, 43.38], [6.67, 4.27, 43.27], [2.86, 4.28, 43.26], [4.88, 2.85, 43.15], [2.97, 0.1, 41.41], [0.95, 7.02, 41.29], [0.96, 1.53, 41.3], [2.75, 5.61, 41.18], [4.65, 2.86, 39.44], [2.86, 4.27, 39.33], [6.67, 4.28, 39.32], [1.07, 2.85, 39.21], [2.97, 5.6, 37.47], [0.95, 1.52, 37.35], [0.96, 7.03, 37.36], [2.75, 0.11, 37.24], [0.84, 2.86, 35.5], [6.67, 4.27, 35.39], [2.86, 4.28, 35.38], [4.88, 2.85, 35.27], [2.97, 0.1, 33.53], [0.95, 7.02, 33.41], [0.96, 1.53, 33.42], [2.75, 5.61, 33.3], [4.7, 2.76, 31.5], [2.93, 4.19, 31.53], [6.67, 4.23, 31.49], [1.08, 2.83, 31.3], [3.04, 5.66, 29.76], [0.98, 1.65, 29.25], [1.0, 7.05, 29.61], [2.8, 0.17, 29.25], [0.41, 2.85, 27.3], [6.28, 3.94, 28.03], [2.36, 3.79, 28.38], [4.41, 2.98, 27.36], [6.75, 5.57, 49.27], [4.79, 1.14, 48.56], [0.8, 1.06, 48.65], [6.47, 11.0, 49.4], [0.83, 8.43, 47.27], [6.67, 9.98, 47.38], [6.75, 4.24, 47.2], [4.97, 8.38, 47.05], [6.77, 0.11, 45.36], [4.77, 7.0, 45.23], [4.75, 1.54, 45.23], [6.57, 5.59, 45.12], [4.65, 8.36, 43.38], [2.86, 9.77, 43.27], [6.67, 9.78, 43.26], [1.07, 8.36, 43.15], [6.78, 5.6, 41.41], [4.76, 1.52, 41.29], [4.77, 7.03, 41.3], [6.56, 0.11, 41.18], [0.84, 8.36, 39.44], [6.67, 9.77, 39.33], [2.86, 9.78, 39.32], [4.88, 8.36, 39.21], [6.78, 0.1, 37.47], [4.76, 7.02, 37.35], [4.77, 1.53, 37.36], [6.56, 5.61, 37.24], [4.65, 8.36, 35.5], [2.86, 9.77, 35.39], [6.67, 9.78, 35.38], [1.07, 8.36, 35.27], [6.78, 5.6, 33.53], [4.76, 1.52, 33.41], [4.77, 7.03, 33.42], [6.56, 0.11, 33.3], [0.82, 8.44, 31.64], [6.64, 9.83, 31.39], [2.84, 9.86, 31.38], [4.85, 8.41, 31.34], [6.89, 0.12, 29.53], [4.83, 7.15, 29.46], [4.88, 1.48, 29.33], [6.57, 5.63, 29.47], [5.13, 8.19, 27.51], [3.4, 9.61, 27.69], [7.08, 9.61, 27.53], [1.52, 8.28, 27.64]], "relaxed_positions_A": [[7.49, 0.22, 6.6], [3.93, 0.22, 6.6], [1.91, 9.26, 6.91], [3.98, 3.35, 7.05], [7.45, 3.35, 7.04], [1.91, 5.9, 7.75], [0.06, 9.56, 7.57], [3.75, 9.56, 7.57], [1.9, 1.53, 7.93], [5.72, 9.22, 7.43], [7.61, 1.73, 7.82], [3.83, 1.73, 7.82], [5.72, 4.84, 8.03], [3.55, 7.7, 8.39], [0.26, 7.7, 8.39], [5.71, 1.45, 8.39], [0.22, 10.49, 9.11], [3.59, 10.49, 9.11], [0.26, 5.18, 9.29], [3.55, 5.18, 9.3], [5.72, 6.85, 9.74], [3.57, 2.3, 9.79], [0.24, 2.3, 9.79], [5.72, 10.75, 10.36], [7.58, 7.1, 10.28], [3.86, 7.09, 10.28], [5.72, 3.94, 10.39], [1.91, 7.1, 10.57], [0.03, 3.92, 10.75], [3.78, 3.92, 10.75], [1.9, 0.52, 10.68], [4.2, 8.65, 11.31], [7.24, 8.65, 11.31], [1.91, 4.04, 11.32], [7.39, 5.79, 11.74], [4.05, 5.79, 11.74], [7.36, 0.27, 12.11], [4.08, 0.27, 12.11], [1.91, 9.58, 12.55], [4.19, 3.16, 12.56], [7.24, 3.16, 12.56], [1.91, 5.94, 13.12], [0.03, 9.44, 13.12], [3.78, 9.44, 13.12], [1.91, 1.62, 13.15], [5.72, 9.39, 13.52], [7.59, 1.57, 13.55], [3.84, 1.57, 13.55], [5.72, 5.07, 13.55], [3.43, 7.84, 14.12], [0.38, 7.84, 14.12], [5.72, 1.43, 14.13], [0.26, 10.74, 14.56], [3.55, 10.74, 14.56], [0.26, 5.24, 14.92], [3.55, 5.24, 14.92], [5.72, 6.93, 15.35], [3.43, 2.34, 15.36], [0.38, 2.34, 15.36], [5.72, 10.57, 15.93], [7.59, 7.07, 15.93], [3.84, 7.07, 15.93], [5.72, 3.89, 15.96], [1.91, 7.12, 16.32], [0.03, 3.93, 16.35], [3.78, 3.93, 16.35], [1.91, 0.44, 16.36], [4.19, 8.66, 16.92], [7.24, 8.66, 16.92], [1.91, 4.07, 16.93], [7.36, 5.77, 17.37], [4.08, 5.77, 17.37], [7.36, 0.27, 17.72], [4.08, 0.27, 17.72], [1.91, 9.58, 18.16], [4.19, 3.16, 18.16], [7.24, 3.16, 18.16], [1.91, 5.94, 18.73], [0.03, 9.44, 18.73], [3.78, 9.44, 18.73], [1.91, 1.62, 18.76], [5.72, 9.39, 19.13], [7.59, 1.57, 19.16], [3.84, 1.57, 19.16], [5.72, 5.07, 19.16], [3.43, 7.84, 19.73], [0.38, 7.84, 19.73], [5.72, 1.43, 19.73], [0.26, 10.74, 20.17], [3.55, 10.74, 20.17], [0.25, 5.22, 20.54], [3.56, 5.22, 20.56], [5.71, 6.92, 20.97], [3.44, 2.35, 20.97], [0.38, 2.35, 20.97], [5.71, 10.57, 21.53], [7.59, 7.03, 21.5], [3.82, 7.05, 21.52], [5.72, 3.84, 21.6], [1.89, 7.07, 21.95], [0.0, 3.91, 22.03], [3.8, 3.91, 22.04], [1.93, 0.46, 21.92], [4.12, 8.7, 22.43], [7.29, 8.72, 22.37], [1.9, 4.09, 22.53], [7.31, 5.77, 22.99], [4.1, 5.77, 23.0], [7.43, 0.36, 23.32], [4.09, 0.34, 23.31], [1.9, 9.66, 23.73], [4.09, 3.08, 23.81], [7.39, 3.09, 23.82], [1.87, 5.96, 24.25], [0.05, 9.33, 24.23], [3.75, 9.34, 24.34], [1.97, 1.63, 24.84], [5.71, 9.22, 24.45], [0.02, 1.48, 24.8], [3.95, 1.43, 24.81], [5.67, 6.59, 24.83], [3.45, 7.66, 24.99], [0.25, 7.67, 24.97], [5.8, 1.48, 25.41], [0.12, 10.6, 25.78], [3.64, 10.66, 25.77], [2.95, 0.07, 49.28], [0.99, 6.64, 48.57], [4.62, 6.57, 48.66], [2.67, 5.5, 49.42], [4.65, 2.93, 47.29], [2.87, 4.48, 47.4], [2.94, 9.74, 47.22], [1.16, 2.88, 47.06], [2.96, 5.61, 45.37], [0.97, 1.5, 45.24], [0.95, 7.04, 45.25], [2.77, 0.09, 45.13], [0.85, 2.86, 43.39], [6.68, 4.27, 43.28], [2.87, 4.28, 43.28], [4.89, 2.86, 43.16], [2.98, 0.1, 41.42], [0.96, 7.02, 41.31], [0.97, 1.53, 41.31], [2.76, 5.61, 41.19], [4.66, 2.86, 39.45], [2.87, 4.27, 39.34], [6.68, 4.28, 39.33], [1.08, 2.86, 39.22], [2.98, 5.61, 37.48], [0.96, 1.52, 37.37], [0.97, 7.03, 37.37], [2.76, 0.11, 37.25], [0.85, 2.86, 35.51], [6.68, 4.27, 35.4], [2.87, 4.28, 35.39], [4.89, 2.86, 35.28], [2.98, 0.1, 33.54], [0.96, 7.02, 33.43], [0.97, 1.53, 33.43], [2.76, 5.61, 33.31], [4.69, 2.77, 31.51], [2.94, 4.22, 31.51], [6.67, 4.23, 31.5], [1.1, 2.84, 31.3], [3.06, 5.68, 29.74], [0.96, 1.65, 29.27], [0.99, 7.05, 29.61], [2.79, 0.17, 29.26], [0.39, 2.83, 27.3], [6.26, 3.94, 28.04], [2.33, 3.81, 28.38], [4.38, 3.0, 27.34], [6.76, 5.57, 49.28], [4.8, 1.14, 48.57], [0.81, 1.07, 48.66], [6.48, 11.0, 49.42], [0.84, 8.44, 47.29], [6.68, 9.99, 47.4], [6.76, 4.24, 47.22], [4.97, 8.39, 47.06], [6.77, 0.11, 45.37], [4.78, 7.01, 45.24], [4.76, 1.54, 45.25], [6.58, 5.59, 45.13], [4.66, 8.36, 43.39], [2.87, 9.78, 43.28], [6.68, 9.78, 43.28], [1.08, 8.36, 43.16], [6.79, 5.61, 41.42], [4.77, 1.52, 41.31], [4.78, 7.03, 41.31], [6.57, 0.11, 41.19], [0.85, 8.36, 39.45], [6.68, 9.78, 39.34], [2.87, 9.78, 39.33], [4.89, 8.36, 39.22], [6.79, 0.1, 37.48], [4.77, 7.02, 37.37], [4.78, 1.53, 37.37], [6.57, 5.61, 37.25], [4.66, 8.36, 35.51], [2.87, 9.78, 35.4], [6.68, 9.78, 35.39], [1.08, 8.36, 35.28], [6.79, 5.61, 33.54], [4.77, 1.52, 33.43], [4.78, 7.03, 33.43], [6.57, 0.11, 33.31], [0.82, 8.43, 31.65], [6.66, 9.83, 31.4], [2.83, 9.86, 31.39], [4.85, 8.42, 31.36], [6.88, 0.12, 29.53], [4.84, 7.15, 29.48], [4.87, 1.49, 29.34], [6.56, 5.61, 29.47], [5.11, 8.21, 27.53], [3.36, 9.64, 27.67], [7.07, 9.6, 27.53], [1.52, 8.28, 27.62]], "largest_force_eV_per_A": 0.062}, "notes_on_the_results": {"warnings": ["The joined cell has rearranged, moving an atom of Sr in SrTa₂O₆ by 1.5 Å, and another search could end elsewhere.", "Alone, the slab of SrTa₂O₆ has rearranged, moving an atom of Sr by 1.6 Å, much as in the joined cell. Its bare levels are that slab's, and the work is measured against it."]}, "run_times": ["structure search with the learned potential PET-MAD and D3 (222 atoms): 672 s on 16 vCPUs (AMD EPYC).", "r²SCAN+rVV10 potentials and edges of a bulk crystal in our DFT code, 2 runs (8 to 36 atoms): 5 to 10 s each on 16 vCPUs (AMD EPYC).", "HSE06 band edges of a bulk crystal in our DFT code (36 atoms): 20 s on 60 vCPUs (AMD EPYC).", "HSE06 band edges of a bulk crystal in our DFT code (8 atoms): 9 s on 16 vCPUs (AMD EPYC).", "r²SCAN+rVV10 relaxation of a slab in our DFT code, 3 runs (96 to 222 atoms): 107 to 932 s each on 16 vCPUs (Intel Xeon).", "r²SCAN+rVV10 single point of a slab in our DFT code, 3 runs (96 to 222 atoms): 89 to 636 s each on 16 vCPUs (Intel Xeon)."]}